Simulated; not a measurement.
{"material": "Fm-3m Co₂MnGe(100) on Fm-3m MgO(100)", "family": "metals on semiconductors and insulators", "design": {"substrate": "MgO", "film": "Co2MnGe", "fit": 1}, "method": "One abrupt interface between two stoichiometric slabs in vacuum, at 0 K, with the film strained to the substrate. Indices are on the axes of each space group's standard setting. Each crystal was relaxed beforehand in r²SCAN+rVV10 in VASP. The learned potential PET-MAD ranked its faces and endings, and with D3 chose the arrangement, and but for magnetic metals and some other magnets set the film's thinning and inner displacements and each slab's far face, which DFT holds as they are. r²SCAN+rVV10 in our DFT code (PAW, 480 eV, dipole correction) relaxed up to 6 Å on each side of the interface, and the same atoms of each slab alone, for up to three pairs of endings. The values are those of the pair with the highest work of separation less the cost of its two cuts, which is the potential's less what the bare slabs gain in DFT. Band edges are those of the unstrained bulk crystals in HSE06, plus any spin–orbit shift from r²SCAN in VASP, lined up by the atoms' potentials in each slab's middle, and followed to the interface along any field there.", "check_against_measurements": {"summary": "The barriers were compared with published measurements on 249 pairs, whatever face was measured and with a pair's two barriers related by its measured gap, and were 0.45 eV off for electrons and 0.53 for holes (root mean square), with the largest misses on wide gaps. Their differences between two substrates under one metal beat predicting none, though for electrons only narrowly without the gaps of over 5 eV, but those between two metals on one substrate didn't: they were 0.44 eV off against 0.38, though 70% of those measured at 0.2 eV or more had the right sign. The works were compared with those of 62 pairs, mostly from liquid drops on ceramics or glass and then raised by 28% (the median by which the solid metals' calculated surface energies exceed their liquids' measured surface tensions), and were 0.76 J/m² too high on average, most of all on nitrides, SiC and diamond, and their differences were worse than predicting none (1.04 against 0.54 J/m²). The dipole is unchecked. Where two metals' barriers were calculated to differ by 0.65 eV or more, the measured difference was typically a third of that, so a ranking of metals is the calculation's, and may not hold in real contacts. The 25 electron barriers that were calculated at 0.6 eV or less, with 1.5 eV or more for holes, were 0.5 eV too low on average. About a fifth of the library was added after this comparison: most of its magnets, ordered alloys and semimetals, every crystal of over 24 atoms, and those with Pr, Nd or a noble gas. Eleven electron barriers with those metals, seven of them Cr's, were then 0.77 eV off, or 0.43 without Cr on BN, which was 2.2 eV too low. Three more were stopped unfinished.", "properties": {"electron barrier": {"bar": "missed, with an error in a change of substrate of 0.63 eV, against a bar of 0.40 and 1.31 for predicting no change", "least_change_taken_as_resolved": "0.65 eV"}, "hole barrier": {"bar": "missed, with an error in a change of substrate of 0.80 eV, against a bar of 0.40 and 1.71 for predicting no change", "least_change_taken_as_resolved": "0.8 eV"}}, "failed": {"a barrier's change between two metals on one substrate": "an error of 0.44 eV, against a bar of 0.40 and 0.38 for predicting no change", "work of separation": "an error in a change of 1.04 J/m², against a bar of 0.45 and 0.54 for predicting no change"}}, "known_limit": "Against measurements of liquid metals on crystals with a gap, this method's works of separation did worse than predicting no change. They are those of ideal, clean faces, and can be many times the measured ones, above all on diamond, SiC and nitrides. Our DFT code often warns that a k-mesh, which is shifted off Γ, lacks the crystal's symmetry. For 107 bulk crystals with that warning, the HSE06 gaps were within 0.1 eV of VASP's. Its effect on the slabs is untested.", "warnings": ["r²SCAN often makes a magnetic metal's moments too large, as it may Co₂MnGe's.", "Nothing tests how far the two crystals would react in time, or whether this interface could be grown. Other faces, endings or oxygen contents can give very different values."], "substrate": {"formula": "MgO", "space_group": "Fm-3m", "lattice_lengths_A": [4.185, 4.185, 4.185], "face": "(100)", "cells_in_the_ending": 1, "outer_planes_before_relaxing": "MgO, MgO at 2.1 Å", "on_the_relaxed_bare_face": "each element's outermost atom lies at a depth of 0.0 Å for O and 0.0 Å for Mg", "hse06_gap_eV": 6.69, "r2scan_rvv10_gap_without_spin_orbit_coupling_eV": 5.78, "spin_orbit_coupling_included": false, "bare_ionisation_energy_eV": 6.32, "bare_electron_affinity_eV": -0.37}, "film": {"formula": "Co2MnGe", "space_group": "Fm-3m", "lattice_lengths_A": [5.669, 5.669, 5.669], "face": "(100)", "cells_in_the_ending": 1, "outer_planes_before_relaxing": "Co₂, MnGe at 1.4 Å, Co₂ at 2.8 Å", "on_the_relaxed_bare_face": "each element's outermost atom lies at a depth of 0.0 Å for Co, 1.5 Å for Ge and 1.5 Å for Mn", "note": "The lattice lengths are the unstrained crystal's, and the bare levels the strained film's.", "bare_work_function_eV": 4.32}, "fit": "1 cell of Co₂MnGe(100) on 2 of MgO(100), with [01-1] along [001], in 17.5 Å² and 56 atoms; the film is strained by +4.4% and +4.4% in the plane and −4.8% along its normal", "values": {"electron_barrier_eV": 2.93, "hole_barrier_eV": 3.76, "work_of_separation_J_per_m2": 2.03, "shortest_distance_across_A": 2.01, "interface_dipole_eV": 1.76}, "standard_errors": {}, "definitions": {"electron_barrier_eV": "The substrate's conduction edge less the Fermi level.", "hole_barrier_eV": "The Fermi level less the substrate's valence edge.", "work_of_separation_J_per_m2": "The energy to part the interface into two relaxed slabs, with the film still strained.", "shortest_distance_across_A": "The shortest distance between an atom of the substrate and one of the film.", "interface_dipole_eV": "How far joining raises the film's levels against the substrate's, from where a common vacuum level puts them."}, "search": ["the learned potential PET-MAD, with D3's dispersion, relaxed 32 placings of 2 pairs of endings, and has a work of separation of 2.22 J/m² for this one", "MgO ends, before relaxing and in one cell of its face, in MgO, MgO at 2.1 Å", "Co₂MnGe ends, before relaxing and in one cell of its face, in Co₂, MnGe at 1.4 Å, Co₂ at 2.8 Å", "the potential has no spin, and was given Ni in place of Co and Cr in place of Mn", "in the search, magnetic Co₂MnGe kept its bulk's structure throughout"], "other_endings": ["in the same DFT with Co₂MnGe ending in MnGe, Co₂ at 1.4 Å, MnGe at 2.8 Å, which ranks 0.86 J/m² behind: electron barrier 2.33 eV, hole barrier 4.36 eV, dipole +1.86 eV and work of separation 1.20 J/m², with a bare work function of 3.81 eV for Co₂MnGe and Mn–O nearest across (its joined cell's furthest atom, of Mn, moved 0.15 Å)"], "bonding": "shortest distance across 2.01 Å (Co–O, the film's atom first); contacts within 1.17 times their covalent radii and 0.7 Å of both atoms' shortest: Co–O 11.4 per nm² at 2.01 Å, Mn–Mg 5.7 per nm² at 3.17 Å", "magnetism": ["bulk Co₂MnGe is ferromagnetic, with 1.0 µB on Co and 3.2 µB on Mn and 5.0 µB for each formula unit, which came lowest from 10 collinear starts in VASP's r²SCAN before it was relaxed, by 159 meV for each magnetic atom; longer and non-collinear orders weren't tried, and the real crystal's may differ", "in our DFT code's spheres, which differ from VASP's, its magnetic atoms nearest the interface have 0.8 µB on Co, against 1.9 µB on Co at the bare face; inside the slab they have 3.2 µB on Mn and 1.0 µB on Co", "with spins started as in the bulk, the joined cell has 26.1 µB, and its parts 28.9"], "moments_of_the_structures_atoms_bohr_magnetons": [-0.0, 0.0, -0.0, 0.0, -0.0, 0.0, -0.0, 0.0, -0.0, -0.0, -0.0, -0.0, -0.0, -0.0, 0.0, -0.0, -0.0, -0.02, -0.0, 0.0, -0.0, 0.0, -0.0, 0.0, -0.0, 0.0, -0.0, -0.0, -0.0, -0.0, -0.0, -0.0, 0.0, -0.0, -0.01, -0.02, 3.87, -0.03, 1.3, 1.3, 3.22, -0.05, 1.09, 1.09, 3.2, -0.05, 1.01, 1.01, 3.23, -0.05, 0.94, 0.94, 3.11, -0.05, 0.85, 0.85], "structure": {"cell_A": [[2.959, 2.959, 0.0], [-2.959, 2.959, 0.0], [0.0, 0.0, 44.8]], "symbols": "Mg O Mg O Mg O Mg O Mg O Mg O Mg O Mg O Mg O Mg O Mg O Mg O Mg O Mg O Mg O Mg O Mg O Mg O Mn Ge Co Co Mn Ge Co Co Mn Ge Co Co Mn Ge Co Co Mn Ge Co Co", "substrate_atoms": 36, "positions_from_the_learned_potential_A": [[2.96, 2.96, 6.99], [1.48, 1.48, 6.97], [1.48, 1.48, 9.08], [2.96, 2.96, 9.09], [2.96, 2.96, 11.17], [1.48, 1.48, 11.19], [1.48, 1.48, 13.27], [0.0, 2.96, 13.27], [0.0, 0.0, 15.36], [1.48, 1.48, 15.36], [1.48, 1.48, 17.46], [-0.0, 2.96, 17.46], [-2.96, 2.96, 19.55], [-1.48, 4.44, 19.54], [-1.48, 4.44, 21.63], [-2.96, 2.96, 21.64], [-2.95, 2.96, 23.78], [-1.47, 4.44, 23.69], [-0.0, 2.96, 6.99], [1.48, 4.44, 6.97], [1.48, 4.44, 9.08], [-0.0, 2.96, 9.09], [-0.0, 2.96, 11.17], [1.48, 4.44, 11.19], [-1.48, 1.48, 13.27], [-2.96, 2.96, 13.27], [-0.0, 2.96, 15.36], [-1.48, 1.48, 15.36], [1.48, 4.44, 17.46], [2.96, 2.96, 17.46], [0.0, 2.96, 19.55], [-1.48, 1.48, 19.54], [-1.48, 1.48, 21.63], [0.0, 2.96, 21.64], [0.0, 2.96, 23.82], [-1.48, 1.48, 23.69], [0.01, 2.96, 37.83], [-2.95, 2.96, 37.83], [-1.47, 1.48, 36.48], [-1.47, 4.44, 36.48], [-2.95, 2.96, 35.13], [0.01, 2.96, 35.13], [-1.47, 4.44, 33.78], [-1.47, 1.48, 33.78], [0.01, 2.96, 32.43], [-2.95, 2.96, 32.43], [-1.47, 1.48, 31.08], [-1.47, 4.44, 31.08], [-2.95, 2.96, 29.74], [0.01, 2.96, 29.74], [-1.47, 4.44, 28.39], [-1.47, 1.48, 28.39], [0.01, 2.96, 27.04], [-2.95, 2.96, 27.04], [-1.47, 1.48, 25.69], [-1.47, 4.44, 25.69]], "relaxed_positions_A": [[2.96, 2.96, 6.99], [1.48, 1.48, 6.97], [1.48, 1.48, 9.08], [2.96, 2.96, 9.09], [2.96, 2.96, 11.17], [1.48, 1.48, 11.19], [1.48, 1.48, 13.27], [0.0, 2.96, 13.27], [0.0, 0.0, 15.36], [1.48, 1.48, 15.36], [1.48, 1.48, 17.46], [0.0, 2.96, 17.46], [-2.96, 2.96, 19.56], [-1.48, 4.44, 19.56], [-1.48, 4.44, 21.65], [-2.96, 2.96, 21.66], [-2.96, 2.96, 23.79], [-1.48, 4.44, 23.73], [-0.0, 2.96, 6.99], [1.48, 4.44, 6.97], [1.48, 4.44, 9.08], [-0.0, 2.96, 9.09], [-0.0, 2.96, 11.17], [1.48, 4.44, 11.19], [-1.48, 1.48, 13.27], [-2.96, 2.96, 13.27], [0.0, 2.96, 15.36], [-1.48, 1.48, 15.36], [1.48, 4.44, 17.46], [2.96, 2.96, 17.46], [0.0, 2.96, 19.56], [-1.48, 1.48, 19.56], [-1.48, 1.48, 21.65], [0.0, 2.96, 21.66], [0.0, 2.96, 23.82], [-1.48, 1.48, 23.73], [0.01, 2.96, 37.81], [-2.95, 2.96, 37.81], [-1.47, 1.48, 36.46], [-1.47, 4.44, 36.46], [-2.95, 2.96, 35.11], [0.01, 2.96, 35.11], [-1.47, 4.44, 33.76], [-1.47, 1.48, 33.76], [0.01, 2.96, 32.42], [-2.95, 2.96, 32.42], [-1.47, 1.48, 31.07], [-1.47, 4.44, 31.07], [-2.95, 2.96, 29.7], [0.01, 2.96, 29.71], [-1.47, 4.44, 28.36], [-1.48, 1.48, 28.36], [0.01, 2.96, 26.99], [-2.95, 2.96, 26.97], [-1.48, 1.48, 25.74], [-1.47, 4.44, 25.74]], "largest_force_eV_per_A": 0.075}, "run_times": ["structure search with the learned potential PET-MAD and D3 (56 atoms): 106 s on 16 vCPUs (AMD EPYC).", "r²SCAN+rVV10 potentials and edges of a bulk crystal in our DFT code (2 atoms): 6 s on 16 vCPUs (Intel Xeon).", "HSE06 band edges of a bulk crystal in our DFT code (2 atoms): 4 s on 16 vCPUs (AMD EPYC).", "r²SCAN+rVV10 relaxation of a slab in our DFT code, 5 runs (20 to 56 atoms): 31 to 1,112 s each on 16 vCPUs (AMD EPYC, Intel Xeon).", "r²SCAN+rVV10 single point of a slab in our DFT code, 5 runs (20 to 56 atoms): 20 to 1,340 s each on 16 vCPUs (AMD EPYC, Intel Xeon)."]}